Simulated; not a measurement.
{"material": "R-3m RbNdO₂(10-14) on P-4m2 Ga₂AsP(112) [zincblende (110)]", "family": "junctions of semiconductors and insulators", "design": {"substrate": "Ga2AsP", "film": "RbNdO2", "fit": 1}, "method": "One abrupt interface between two stoichiometric slabs in vacuum, at 0 K, with the film strained to the substrate. Indices are on the axes of each space group's standard setting. Each crystal was relaxed beforehand in r²SCAN+rVV10 in VASP. The learned potential PET-MAD ranked its faces and endings, and with D3 chose the arrangement, and but for magnetic metals and some other magnets set the film's thinning and inner displacements and each slab's far face, which DFT holds as they are. r²SCAN+rVV10 in our DFT code (PAW, 480 eV, dipole correction) relaxed up to 6 Å on each side of the interface, and the same atoms of each slab alone, for up to three pairs of endings. The values are those of the pair with the highest work of separation less the cost of its two cuts, which is the potential's less what the bare slabs gain in DFT. Band edges are those of the unstrained bulk crystals in HSE06, plus any spin–orbit shift from r²SCAN in VASP, lined up by the atoms' potentials in each slab's middle, and followed to the interface along any field there.", "check_against_measurements": {"summary": "The valence offsets were compared with published measurements on 103 pairs, whatever face was measured, and the conduction offsets on 40, many of them derived from measured gaps. They were 0.91 and 0.93 eV off (root mean square). Half of the valence offsets were within 0.38 eV, but 19 missed by over 1 eV, and the worst by 3.9 eV. Sorted afterwards, those with a face that is said to be made neutral by a partly filled plane, or with a warning of a field, did no better than predicting no change, and those with a gap of over 6 eV were about 1.2 eV off. The work and the dipole are unchecked. About a fifth of the library was added after this comparison: most of its magnets, ordered alloys and semimetals, every crystal of over 24 atoms, and those with Pr, Nd or a noble gas.", "properties": {"valence offset": {"bar": "missed, with a mean error in a change of 0.92 eV, against a bar of 0.35 and 1.76 for predicting no change", "least_change_taken_as_resolved": "0.95 eV"}, "conduction offset": {"bar": "missed, with a mean error in a change of 0.70 eV, against a bar of 0.35 and 1.42 for predicting no change", "least_change_taken_as_resolved": "0.95 eV"}}}, "warnings": ["The 4f electrons of Nd are held in the core, as for a trivalent atom, by pslibrary's PAW files with an added f projector that was set by agreement with VASP.", "Ga₂AsP is a small ordered cell, which stands for a crystal whose mixed atoms are usually disordered. Its gap and band edges may differ from a random one's by a few tenths of an eV.", "In real RbNdO₂, 4f levels can lie inside this gap, which may then be narrower by half an eV or more, and neither code has them.", "Nothing tests how far the two crystals would react in time, or whether this interface could be grown. Other faces, endings or oxygen contents can give very different values."], "substrate": {"formula": "Ga2AsP", "space_group": "P-4m2", "lattice_lengths_A": [3.912, 3.912, 5.561], "face": "(112)", "cells_in_the_ending": 1, "outer_planes_before_relaxing": "Ga₂AsP, Ga₂AsP at 2.0 Å", "on_the_relaxed_bare_face": "each element's outermost atom lies at a depth of 0.0 Å for As, 0.1 Å for P and 0.7 Å for Ga", "hse06_gap_eV": 1.76, "r2scan_rvv10_gap_without_spin_orbit_coupling_eV": 1.45, "spin_orbit_coupling_included": true, "bare_ionisation_energy_eV": 5.39, "bare_electron_affinity_eV": 3.63}, "film": {"formula": "RbNdO2", "space_group": "R-3m", "lattice_lengths_A": [3.634, 3.634, 19.558], "face": "(10-14)", "cells_in_the_ending": 1, "outer_planes_before_relaxing": "RbNdO, O at 0.5 Å, RbNdO at 2.8 Å", "on_the_relaxed_bare_face": "each element's outermost atom lies at a depth of 0.0 Å for Rb, 0.2 Å for O and 0.4 Å for Nd", "note": "The lattice lengths are the unstrained crystal's, and the bare levels the strained film's.", "hse06_gap_eV": 4.79, "r2scan_rvv10_gap_without_spin_orbit_coupling_eV": 3.8, "spin_orbit_coupling_included": true, "bare_ionisation_energy_eV": 4.82, "bare_electron_affinity_eV": 0.03}, "fit": "3 cells of RbNdO₂(10-14) on 2 of Ga₂AsP(112), with [20-2-1] along [11-1], in 86.8 Å² and 180 atoms; the film is strained by +1.5% and +1.2% in the plane and −0.8% along its normal", "values": {"valence_offset_eV": -1.57, "conduction_offset_eV": 1.46, "work_of_separation_J_per_m2": 0.6, "shortest_distance_across_A": 1.84, "interface_dipole_eV": -2.14, "alignment": "straddling (type I), with the lower conduction edge in Ga₂AsP and the higher valence edge in Ga₂AsP"}, "standard_errors": {}, "definitions": {"valence_offset_eV": "The film's valence edge less the substrate's.", "conduction_offset_eV": "The film's conduction edge less the substrate's.", "work_of_separation_J_per_m2": "The energy to part the interface into two relaxed slabs, with the film still strained.", "shortest_distance_across_A": "The shortest distance between an atom of the substrate and one of the film.", "interface_dipole_eV": "How far joining raises the film's levels against the substrate's, from where a common vacuum level puts them."}, "search": ["the learned potential PET-MAD, with D3's dispersion, relaxed 32 placings, and has a work of separation of 0.64 J/m² for this one", "Ga₂AsP ends, before relaxing and in one cell of its face, in Ga₂AsP, Ga₂AsP at 2.0 Å", "RbNdO₂ ends, before relaxing and in one cell of its face, in RbNdO, O at 0.5 Å, RbNdO at 2.8 Å", "Ga₂AsP's indices are on its ordered cell's axes, and its (112) is the (110) face of its parent zincblende", "the potential has no spin, and was given La in place of Nd"], "other_endings": [], "bonding": "shortest distance across 1.84 Å (O–Ga, the film's atom first); contacts within 1.17 times their covalent radii and 0.7 Å of both atoms' shortest: O–Ga 1.2 per nm² at 1.84 Å, Nd–As 3.5 per nm² at 3.11–3.55 Å, Rb–P 3.5 per nm² at 3.16–3.43 Å, Rb–Ga 1.2 per nm² at 3.88 Å", "structure": {"cell_A": [[0.0, 7.845, 0.0], [-11.065, 0.0, 0.0], [0.0, 0.0, 56.0]], "symbols": "Ga As P Ga Ga As P Ga Ga As P Ga Ga As P Ga Ga As P Ga Ga As P Ga Ga As P Ga Ga As P Ga Ga As P Ga Ga As P Ga Ga As P Ga Ga As P Ga Ga As P Ga Ga As P Ga Ga As P Ga Ga As P Ga Ga As P Ga Ga As P Ga Ga As P Ga Ga As P Ga Ga As P Ga Ga As P Ga Ga As P Ga Ga As P Ga O Rb Nd O O Rb Nd O O Rb Nd O O Rb Nd O O Rb Nd O O Rb Nd O O Rb Nd O O Rb Nd O O Rb Nd O O Rb Nd O O Rb Nd O O Rb Nd O O Rb Nd O O Rb Nd O O Rb Nd O O Rb Nd O O Rb Nd O O Rb Nd O O Rb Nd O O Rb Nd O O Rb Nd O", "substrate_atoms": 96, "positions_from_the_learned_potential_A": [[-3.71, 3.82, 8.06], [-2.58, 5.83, 7.38], [-2.62, 1.84, 7.5], [-3.8, 7.78, 8.1], [-1.37, 1.84, 9.52], [-5.54, 3.85, 9.61], [-5.54, 7.76, 9.65], [-1.41, 5.85, 9.56], [-4.12, 7.74, 11.57], [-2.74, 1.89, 11.57], [-2.75, 5.8, 11.56], [-4.15, 3.88, 11.62], [-1.38, 5.77, 13.5], [-5.53, 7.76, 13.54], [-5.53, 3.84, 13.54], [-1.38, 1.92, 13.57], [-4.15, 3.82, 15.47], [-2.77, 5.81, 15.5], [-2.77, 1.89, 15.5], [-4.15, 7.81, 15.53], [-1.38, 1.87, 17.43], [-5.53, 3.86, 17.46], [-5.53, 7.78, 17.46], [-1.38, 5.86, 17.5], [-4.15, 7.76, 19.39], [-2.77, 1.91, 19.42], [-2.77, 5.83, 19.42], [-4.15, 3.91, 19.46], [-1.38, 5.81, 21.35], [-5.53, 7.8, 21.38], [-5.53, 3.88, 21.38], [-1.38, 1.96, 21.42], [-4.15, 3.86, 23.31], [-2.77, 5.85, 23.34], [-2.77, 1.93, 23.34], [-4.15, 0.0, 23.38], [-1.41, 1.89, 25.27], [-5.48, 3.89, 25.32], [-5.51, 7.81, 25.33], [-1.43, 5.88, 25.4], [-4.13, 7.72, 27.28], [-2.78, 1.91, 27.32], [-2.7, 5.87, 27.46], [-4.09, 3.98, 27.34], [-1.24, 5.86, 29.51], [-5.47, 7.78, 29.42], [-5.5, 3.89, 29.29], [-0.91, 1.97, 28.82], [-9.24, 3.82, 8.06], [-8.11, 5.83, 7.38], [-8.15, 1.84, 7.5], [-9.33, 7.78, 8.1], [-6.9, 1.84, 9.52], [-0.01, 3.85, 9.61], [-0.0, 7.76, 9.65], [-6.94, 5.85, 9.56], [-9.65, 7.74, 11.57], [-8.27, 1.89, 11.57], [-8.28, 5.8, 11.56], [-9.68, 3.88, 11.62], [-6.92, 5.77, 13.5], [-11.07, 7.76, 13.54], [-0.0, 3.84, 13.54], [-6.92, 1.92, 13.57], [-9.68, 3.82, 15.47], [-8.3, 5.81, 15.5], [-8.3, 1.89, 15.5], [-9.68, 7.81, 15.53], [-6.92, 1.87, 17.43], [-0.0, 3.86, 17.46], [-11.07, 7.78, 17.46], [-6.92, 5.86, 17.5], [-9.68, 7.76, 19.39], [-8.3, 1.91, 19.42], [-8.3, 5.83, 19.42], [-9.68, 3.91, 19.46], [-6.92, 5.81, 21.35], [-11.07, 7.8, 21.38], [-0.0, 3.88, 21.38], [-6.92, 1.96, 21.42], [-9.68, 3.86, 23.31], [-8.3, 5.85, 23.34], [-8.3, 1.93, 23.34], [-9.68, 0.0, 23.38], [-6.88, 1.91, 25.22], [-0.03, 3.89, 25.29], [-0.04, 7.81, 25.29], [-6.87, 5.88, 25.27], [-9.71, 7.76, 27.18], [-8.37, 1.93, 27.16], [-8.33, 5.85, 27.15], [-9.74, 3.96, 27.28], [-6.66, 5.81, 28.72], [-10.79, 7.82, 29.33], [-10.9, 3.93, 29.29], [-6.59, 1.94, 28.69], [-1.64, 3.82, 48.41], [-10.85, 6.21, 48.62], [-10.86, 2.35, 48.3], [-1.64, 0.68, 48.12], [-10.86, 2.07, 45.96], [-1.63, 4.44, 45.69], [-1.64, 0.43, 45.75], [-3.48, 6.71, 45.5], [-1.64, 0.26, 43.25], [-10.86, 2.61, 43.02], [-10.86, 6.54, 43.02], [-1.64, 4.97, 42.8], [-10.86, 6.38, 40.62], [-1.64, 0.89, 40.4], [-1.64, 4.81, 40.4], [-3.48, 3.25, 40.18], [-1.64, 4.66, 38.0], [-10.86, 7.01, 37.78], [-10.86, 3.09, 37.78], [-1.64, 1.52, 37.55], [-10.86, 2.93, 35.33], [-1.67, 5.19, 35.02], [-1.65, 1.32, 35.03], [-3.46, 7.57, 34.76], [-1.63, 1.1, 32.7], [-10.76, 3.4, 32.39], [-3.58, 7.47, 32.3], [-1.78, 5.98, 31.3], [-5.33, 3.82, 48.41], [-3.48, 6.21, 48.62], [-3.48, 2.35, 48.3], [-5.33, 0.68, 48.12], [-3.48, 2.07, 45.96], [-5.32, 4.44, 45.69], [-5.33, 0.43, 45.75], [-7.17, 6.71, 45.5], [-5.32, 0.26, 43.25], [-3.48, 2.61, 43.02], [-3.48, 6.54, 43.02], [-5.32, 4.97, 42.8], [-3.48, 6.38, 40.62], [-5.32, 0.89, 40.4], [-5.32, 4.81, 40.4], [-7.17, 3.25, 40.18], [-5.32, 4.66, 38.0], [-3.48, 7.01, 37.78], [-3.48, 3.09, 37.78], [-5.32, 1.52, 37.55], [-3.46, 2.94, 35.34], [-5.31, 5.24, 35.08], [-5.31, 1.36, 35.04], [-7.16, 7.6, 34.85], [-5.33, 1.18, 32.71], [-3.46, 3.52, 31.91], [-7.16, 7.34, 32.44], [-5.29, 5.95, 32.5], [-9.01, 3.82, 48.41], [-7.17, 6.21, 48.62], [-7.17, 2.35, 48.3], [-9.01, 0.68, 48.12], [-7.17, 2.07, 45.96], [-9.01, 4.44, 45.69], [-9.02, 0.43, 45.75], [-10.86, 6.71, 45.5], [-9.01, 0.26, 43.25], [-7.17, 2.61, 43.02], [-7.17, 6.54, 43.02], [-9.01, 4.97, 42.8], [-7.17, 6.38, 40.62], [-9.01, 0.89, 40.4], [-9.01, 4.81, 40.4], [-10.86, 3.25, 40.18], [-9.01, 4.66, 38.0], [-7.17, 7.01, 37.78], [-7.17, 3.09, 37.78], [-9.01, 1.52, 37.55], [-7.19, 2.91, 35.34], [-8.97, 5.23, 35.12], [-9.01, 1.32, 35.09], [-10.89, 7.53, 34.83], [-9.03, 1.11, 32.73], [-7.22, 3.48, 32.17], [-10.78, 7.41, 32.41], [-9.02, 5.91, 32.47]], "relaxed_positions_A": [[-3.71, 3.82, 8.06], [-2.58, 5.83, 7.38], [-2.62, 1.84, 7.5], [-3.8, 7.78, 8.1], [-1.37, 1.84, 9.52], [-5.54, 3.85, 9.61], [-5.54, 7.76, 9.65], [-1.41, 5.85, 9.56], [-4.12, 7.74, 11.57], [-2.74, 1.89, 11.57], [-2.75, 5.8, 11.56], [-4.15, 3.88, 11.62], [-1.38, 5.77, 13.5], [-5.53, 7.76, 13.54], [-5.53, 3.84, 13.54], [-1.38, 1.92, 13.57], [-4.15, 3.82, 15.47], [-2.77, 5.81, 15.5], [-2.77, 1.89, 15.5], [-4.15, 7.81, 15.53], [-1.38, 1.87, 17.43], [-5.53, 3.86, 17.46], [-5.53, 7.78, 17.46], [-1.38, 5.86, 17.5], [-4.15, 7.76, 19.39], [-2.77, 1.91, 19.42], [-2.77, 5.83, 19.42], [-4.15, 3.91, 19.46], [-1.38, 5.81, 21.35], [-5.53, 7.8, 21.38], [-5.53, 3.88, 21.38], [-1.38, 1.96, 21.42], [-4.15, 3.86, 23.31], [-2.77, 5.85, 23.34], [-2.77, 1.93, 23.34], [-4.15, 0.0, 23.38], [-1.4, 1.9, 25.28], [-5.48, 3.9, 25.32], [-5.51, 7.83, 25.32], [-1.42, 5.89, 25.41], [-4.15, 7.73, 27.29], [-2.79, 1.92, 27.32], [-2.7, 5.89, 27.45], [-4.09, 3.99, 27.35], [-1.27, 5.91, 29.54], [-5.41, 7.79, 29.46], [-5.47, 3.91, 29.3], [-0.91, 2.0, 28.84], [-9.24, 3.82, 8.06], [-8.11, 5.83, 7.38], [-8.15, 1.84, 7.5], [-9.33, 7.78, 8.1], [-6.9, 1.84, 9.52], [-0.01, 3.85, 9.61], [-0.0, 7.76, 9.65], [-6.94, 5.85, 9.56], [-9.65, 7.74, 11.57], [-8.27, 1.89, 11.57], [-8.28, 5.8, 11.56], [-9.68, 3.88, 11.62], [-6.92, 5.77, 13.5], [-11.07, 7.76, 13.54], [0.0, 3.84, 13.54], [-6.92, 1.92, 13.57], [-9.68, 3.82, 15.47], [-8.3, 5.81, 15.5], [-8.3, 1.89, 15.5], [-9.68, 7.81, 15.53], [-6.92, 1.87, 17.43], [0.0, 3.86, 17.46], [-11.07, 7.78, 17.46], [-6.92, 5.86, 17.5], [-9.68, 7.76, 19.39], [-8.3, 1.91, 19.42], [-8.3, 5.83, 19.42], [-9.68, 3.91, 19.46], [-6.92, 5.81, 21.35], [-11.07, 7.8, 21.38], [0.0, 3.88, 21.38], [-6.92, 1.96, 21.42], [-9.68, 3.86, 23.31], [-8.3, 5.85, 23.34], [-8.3, 1.93, 23.34], [-9.68, 0.0, 23.38], [-6.89, 1.91, 25.24], [-0.02, 3.9, 25.3], [-0.02, 7.81, 25.3], [-6.87, 5.89, 25.29], [-9.72, 7.77, 27.22], [-8.35, 1.94, 27.19], [-8.32, 5.87, 27.18], [-9.72, 3.97, 27.31], [-6.63, 5.83, 28.75], [-10.82, 7.84, 29.35], [-10.92, 3.99, 29.3], [-6.53, 1.94, 28.71], [-1.63, 3.71, 48.3], [-10.85, 6.1, 48.5], [-10.85, 2.25, 48.18], [-1.63, 0.58, 48.01], [-10.85, 1.97, 45.85], [-1.63, 4.34, 45.58], [-1.63, 0.33, 45.64], [-3.47, 6.61, 45.38], [-1.63, 0.16, 43.13], [-10.85, 2.51, 42.91], [-10.85, 6.43, 42.91], [-1.63, 4.87, 42.69], [-10.85, 6.28, 40.51], [-1.63, 0.79, 40.29], [-1.63, 4.71, 40.29], [-3.48, 3.14, 40.06], [-1.63, 4.55, 37.88], [-10.85, 6.91, 37.66], [-10.85, 2.99, 37.66], [-1.63, 1.42, 37.44], [-10.86, 2.84, 35.25], [-1.66, 5.13, 35.02], [-1.64, 1.28, 34.99], [-3.46, 7.53, 34.7], [-1.63, 1.09, 32.66], [-10.76, 3.39, 32.39], [-3.59, 7.46, 32.37], [-1.82, 6.01, 31.3], [-5.32, 3.71, 48.3], [-3.47, 6.1, 48.5], [-3.48, 2.25, 48.18], [-5.32, 0.58, 48.01], [-3.47, 1.97, 45.85], [-5.32, 4.34, 45.58], [-5.32, 0.33, 45.64], [-7.16, 6.61, 45.38], [-5.32, 0.16, 43.13], [-3.48, 2.51, 42.91], [-3.48, 6.43, 42.91], [-5.32, 4.87, 42.69], [-3.48, 6.28, 40.51], [-5.32, 0.79, 40.29], [-5.32, 4.71, 40.29], [-7.16, 3.14, 40.06], [-5.32, 4.55, 37.88], [-3.48, 6.91, 37.66], [-3.48, 2.99, 37.66], [-5.32, 1.42, 37.44], [-3.46, 2.86, 35.25], [-5.31, 5.18, 35.06], [-5.31, 1.33, 35.01], [-7.16, 7.57, 34.81], [-5.32, 1.16, 32.67], [-3.5, 3.49, 32.01], [-7.15, 7.32, 32.53], [-5.31, 5.92, 32.48], [-9.01, 3.71, 48.3], [-7.16, 6.1, 48.5], [-7.17, 2.25, 48.18], [-9.01, 0.58, 48.01], [-7.16, 1.97, 45.85], [-9.01, 4.34, 45.58], [-9.01, 0.33, 45.64], [-10.85, 6.61, 45.38], [-9.01, 0.16, 43.13], [-7.16, 2.51, 42.91], [-7.16, 6.43, 42.91], [-9.01, 4.87, 42.69], [-7.16, 6.28, 40.51], [-9.01, 0.79, 40.29], [-9.01, 4.71, 40.29], [-10.85, 3.14, 40.06], [-9.01, 4.55, 37.88], [-7.16, 6.91, 37.66], [-7.16, 2.99, 37.66], [-9.01, 1.42, 37.44], [-7.17, 2.83, 35.25], [-8.98, 5.19, 35.08], [-9.0, 1.29, 35.05], [-10.87, 7.52, 34.76], [-9.03, 1.11, 32.69], [-7.21, 3.46, 32.21], [-10.73, 7.45, 32.43], [-9.01, 5.91, 32.45]], "largest_force_eV_per_A": 0.071}, "run_times": ["structure search with the learned potential PET-MAD and D3 (180 atoms): 376 s on 16 vCPUs (AMD EPYC).", "r²SCAN+rVV10 potentials and edges of a bulk crystal in our DFT code, 2 runs (4 atoms): 4 to 7 s each on 16 vCPUs (AMD EPYC, Intel Xeon).", "HSE06 band edges of a bulk crystal in our DFT code (4 atoms): 6 s on 16 vCPUs (AMD EPYC).", "HSE06 band edges of a bulk crystal in our DFT code (4 atoms): 22 s on 16 vCPUs (AMD EPYC).", "r²SCAN+rVV10 relaxation of a slab in our DFT code, 3 runs (84 to 180 atoms): 227 to 1,265 s each on 16 vCPUs (Intel Xeon).", "r²SCAN+rVV10 single point of a slab in our DFT code, 3 runs (84 to 180 atoms): 61 to 633 s each on 16 vCPUs (AMD EPYC, Intel Xeon)."]}